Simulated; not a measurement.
{"series": "Hg at the grain boundaries of Al (fcc)", "what_changes": "the boundary", "about": "These values are gathered from the members' own records, and the series may have further members that aren't given here. A pair of members is compared in the methods that have both. The methods disagree on it if two put it in opposite orders, each by more than any stated margin, and it's otherwise too close to tell if one is within that margin. Signs are counted likewise. A percentage is null where the mean size is within the margin. Agreement between methods doesn't show that they're right.", "quantities": [{"quantity": "segregation energy, in eV: the guest's lowest form at the boundary less its lowest in the bulk, so negative where it's bound", "methods_and_checks": ["r²SCAN relaxations, from a learned potential's search, with the other methods as single points on those structures, scaled to their own lattices. They're at 0 K, with one guest in a small periodic cell. In our tests on 14 cases in metals, twice the area moved the lowest segregation energy by 0.04 eV on average (6% of the mean size, and at most 0.20 eV), and the change in the work of separation by 0.05 eV on average (5% of the mean size, and at most 0.39 eV). Harder searches on other potentials found a form over 0.05 eV lower, in the bulk or at the boundary, in none of 40 random cases, and on the faces in 1 of 40. This sort missed its lab check, of segregation energies in metals. Differences between guests' enthalpies in one metal were off by 0.43 eV, or 139% of their measured size. The median of three of our higher-energy boundaries stood for a polycrystal. Ours is the lowest site's energy at 0 K, while a measurement is made hot, and averages over many sites."], "members": [{"member": "Σ9 (221)[1-10] symmetric tilt boundary", "r²SCAN": -0.49, "PBEsol": -0.35, "RPBE": -0.36}, {"member": "Σ7 (321)[-111] symmetric tilt boundary", "r²SCAN": -0.52, "PBEsol": -0.39, "RPBE": -0.38}, {"member": "Σ5 (210)[001] symmetric tilt boundary", "r²SCAN": -0.59, "PBEsol": -0.41, "RPBE": -0.52}], "agreement": {"margin": 0.05, "all methods": {"on_each_member's_sign": {"agree": 3, "disagree": 0}, "on_each_pair's_order": {"agree": 1, "disagree": 0, "too_close_to_tell": 2}}, "PBEsol against r²SCAN": {"on_each_member's_sign": {"agree": 3, "disagree": 0}, "on_each_pair's_order": {"agree": 1, "disagree": 0, "too_close_to_tell": 2}, "mean_difference": 0.15, "mean_absolute_difference_as_percent_of_the_mean_size": 28.1, "mean_absolute_difference_in_changes_between_members_as_percent_of_their_mean_size": 50.0}, "RPBE against r²SCAN": {"on_each_member's_sign": {"agree": 3, "disagree": 0}, "on_each_pair's_order": {"agree": 2, "disagree": 0, "too_close_to_tell": 1}, "mean_difference": 0.113, "mean_absolute_difference_as_percent_of_the_mean_size": 21.2, "mean_absolute_difference_in_changes_between_members_as_percent_of_their_mean_size": 70.0}}}, {"quantity": "change in the ideal work of separation, in eV for each guest, when the boundary is parted into two free faces, with the guest in its lowest form on or just under either face", "methods_and_checks": ["r²SCAN relaxations, from a learned potential's search, with the other methods as single points on those structures, scaled to their own lattices. They're at 0 K, with one guest in a small periodic cell. In our tests on 14 cases in metals, twice the area moved the lowest segregation energy by 0.04 eV on average (6% of the mean size, and at most 0.20 eV), and the change in the work of separation by 0.05 eV on average (5% of the mean size, and at most 0.39 eV). Harder searches on other potentials found a form over 0.05 eV lower, in the bulk or at the boundary, in none of 40 random cases, and on the faces in 1 of 40. This sort passed its lab check, of the sign of a guest's effect on cohesion in metals. Most of those measurements are loose, and the size of the change is unchecked."], "members": [{"member": "Σ9 (221)[1-10] symmetric tilt boundary", "r²SCAN": -0.59, "PBEsol": -0.51, "RPBE": -0.74}, {"member": "Σ7 (321)[-111] symmetric tilt boundary", "r²SCAN": -0.59, "PBEsol": -0.49, "RPBE": -0.76}, {"member": "Σ5 (210)[001] symmetric tilt boundary", "r²SCAN": -0.53, "PBEsol": -0.47, "RPBE": -0.63}], "agreement": {"margin": 0.05, "all methods": {"on_each_member's_sign": {"agree": 3, "disagree": 0}, "on_each_pair's_order": {"agree": 0, "disagree": 0, "too_close_to_tell": 3}}, "PBEsol against r²SCAN": {"on_each_member's_sign": {"agree": 3, "disagree": 0}, "on_each_pair's_order": {"agree": 0, "disagree": 0, "too_close_to_tell": 3}, "mean_difference": 0.08, "mean_absolute_difference_as_percent_of_the_mean_size": 14.0, "mean_absolute_difference_in_changes_between_members_as_percent_of_their_mean_size": null}, "RPBE against r²SCAN": {"on_each_member's_sign": {"agree": 3, "disagree": 0}, "on_each_pair's_order": {"agree": 2, "disagree": 0, "too_close_to_tell": 1}, "mean_difference": -0.14, "mean_absolute_difference_as_percent_of_the_mean_size": 24.6, "mean_absolute_difference_in_changes_between_members_as_percent_of_their_mean_size": null}}}]}